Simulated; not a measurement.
{"reaction": "Rh(CH2CHCHCH2)Cp + N2H4 → Rh(CH2CHCHCH2)(NH2NH) + CpH", "what": "Protolysis in the gas: the NH2NH of N2H4 takes the place of Cp on Rh, and that leaves with its H.", "abbreviations": {"CpH": "cyclopentadiene, C5H6", "Cp": "cyclopentadienyl, C5H5", "CH2CHCHCH2": "butadiene"}, "about": "One reaction of two uncharged molecules in the gas. The first is a precursor for atomic layer or chemical vapour deposition, a fragment of one or the product of its earlier exchanges, and the other a co-reactant, etchant, by-product or radical that it may meet. Such reactions run where doses overlap, and are only analogues of those on a surface. The reaction was listed by rule, so the same pair may react faster in another way, and its molecules may never have been made. Each is taken as a monomer, though some, such as BH3 and many of Al's, dimerise. Formulas show which atoms are joined, and no multiple bonds.", "method": {"program": "PySCF 2.15.1, in Gaussian basis sets with density fitting. Elements beyond Kr have scalar-relativistic core potentials, and lighter ones no relativity.", "search": "The learned potential OrbMol-v2 searched each molecule's shapes, conformers and spins. It sought the path from random guesses with the bonds half made, and by drawing the free molecules together, and followed each saddle down on both sides. Isomers of one complex are taken to interconvert freely.", "structures": "The lowest few forms of each molecule and the lowest path's saddles were relaxed in ωB97X-D3(BJ), in def2-TZVP with def2-SVP on C and H. So were that path's intermediates, and the reactants' complex and the deepest one where the potential binds them by over 34 kJ/mol, in one whole spin. That functional also gave the harmonic vibrations (by finite differences), the dipoles, the Mayer bond orders and the Hirshfeld charges, whose free atoms are spherical, spin-restricted Hartree–Fock ones.", "energies": "Single points on those structures in def2-TZVPD, with no counterpoise correction. ωB97M-V is the main method, and each molecule has the spin that is lowest in it. Open shells are unrestricted, and so is a singlet saddle, pair's complex or molecule with a partly filled d shell, where ωB97X-D3(BJ) finds that lower. Those states were tested for stability only in that functional, from which the others start. The d⁰ molecules of Cr, Ru and Os were tested too, unless a doubt says otherwise, but are taken as open shells only where all four functionals prefer that by 8 kJ/mol or more, since exact exchange favours it. Other singlet molecules are restricted and untested. r²SCAN has no exact exchange, and usually puts barriers too low. Spin–orbit coupling is left out, but for the levels of free O, OH and halogen atoms, which are from separate first-order PBE0 runs in our DFT code.", "CCSD(T)": "On restricted Hartree–Fock orbitals with a frozen core, in def2-TZVPP, plus MP2's change on going to def2-QZVPP. It isn't extrapolated to a complete basis. Transition metals' outer s and p shells, and the d shells of Ga to Br and In to I, are correlated in these valence bases with no counterpoise correction, which overbinds their saddles and complexes (by up to 26 kJ/mol, or 39%, in a few tests in MP2).", "thermal_terms": "Ideal gases at 1 bar, of rigid rotors with unscaled harmonic vibrations, each in one conformer. The entropy of modes under about 100 cm⁻¹ is damped by Grimme's formula. All the methods share these terms.", "rates": "Transition-state theory from the free reactants over each saddle, with Eckart's tunnelling. That is in series with their meeting, as hard spheres 5 Å across, and with the products' parting, by detailed balance with such a meeting (or for a single product, with its falling apart at kT/h). They're forward rates, in the limit of high pressure, with any complex in a steady state. An error of 10 kJ/mol changes one eightfold at 300 °C. The shared entropies' error can be tenfold too, and isn't in the spread."}, "known_errors": ["Against measurements on small molecules, ωB97M-V missed three of our five marks. Its reaction enthalpies are off by 7 kJ/mol on average (8%) in 27 cases with no transition metal, which passed, and by 20 (24%) in 14 with one, which missed. Its 16 rates of abstraction are off threefold on average, which passed. Its 12 other rates are off twentyfold, and their changes between like cases by 106%, which missed. The worst are its only two of transition metals: Ti(NMe2)4 with NH3 is ten million times too slow, for no known reason, and Fe(CO)4 with H2, which changes spin, 20,000 times too fast. Its 20 activation energies are off by 7 kJ/mol (42%), which missed. In that order CCSD(T), which lacks that Ti case, is off by 6%, 16%, elevenfold, eightfold and 21%. Four more cases have no calculated rate. Nearly all the rates are of silanes and germanes, and none is of Mo, W, Ru, Rh or Ir, nor of an exchange between centres, a silylation, an addition to an oxo or a transfer of O.", "In 47 random cases with a rate, most of them small, a separate search from other random starts gave one over ten times higher in 1 (2%), by 300,000 times, and over ten times lower in 2.", "DFT refines only the potential's lowest saddle for a stage, unless that fails. "], "molecules": {"Rh(CH2CHCHCH2)Cp": {"spin": "singlet", "reacting_bonds": ["Rh–C 2.20 Å, order 0.41; summed over that group's 5 donor atoms, 1.89"], "charges_e": ["Rh +0.34"], "dipole_D": 0.78, "symmetry_number": 1}, "N2H4": {"spin": "singlet", "reacting_bonds": ["H–N 1.02 Å, order 0.99"], "dipole_D": 2.04, "symmetry_number": 2}, "Rh(CH2CHCHCH2)(NH2NH)": {"spin": "singlet", "reacting_bonds": ["Rh–N 1.99 Å, order 0.76; summed over that group's 2 donor atoms, 1.22"], "charges_e": ["Rh +0.24"], "dipole_D": 2.4, "symmetry_number": 1}, "CpH": {"spin": "singlet", "reacting_bonds": ["H–C 1.11 Å, order 0.92"], "dipole_D": 0.49, "symmetry_number": 2}}, "reaction_enthalpy_at_298_K_kJ_mol": {"ωB97M-V": 142.7, "PW6B95-D3(BJ)": 143.3, "PBE0-D3(BJ)": 140.2, "r²SCAN-D4": 129.0, "CCSD(T)": 146.4, "range": "17.4 kJ/mol, 12% of their mean size", "signs": "agree"}, "of_which_zero_point_kJ_mol": -3.8, "reaction_entropy_at_298_K_J_mol_K": 13.9, "ωB97M-V_reaction_free_energy_at_1_bar_kJ_mol": {"100 °C": 137.3, "200 °C": 135.7, "300 °C": 134.0, "400 °C": 132.2}, "paths": [{"whole_spin": "singlet", "tries": 220, "path": "The lowest found. A lower one may exist.", "stages": [{"saddle_between": "the reactants' complex and the products' complex, by descents on the potential, whose saddle is like this one", "imaginary_mode_cm-1": "1375i", "enthalpy_over_the_free_reactants_at_298_K_kJ_mol": {"ωB97M-V": 142.5, "PW6B95-D3(BJ)": 144.6, "PBE0-D3(BJ)": 124.8, "r²SCAN-D4": 105.7, "range": "38.9 kJ/mol, 30% of their mean size", "signs": "agree"}, "of_which_zero_point_kJ_mol": -9.1, "entropy_at_298_K_J_mol_K": -181.0, "parting": ["Rh–C 2.50 Å, order 0.31; summed over that group's 5 donor atoms, 0.58", "H–N 1.37 Å, order 0.31"], "forming": ["Rh–N 2.03 Å, order 0.50; summed over that group's 2 donor atoms, 0.84", "H–C 1.35 Å, order 0.57"], "charge_on_the_first_reactants_atoms_e": -0.11, "structure_Å": "Rh 0.00 0.00 0.00; C -1.22 -0.23 -1.74; H -1.75 -1.17 -1.93; H -0.65 0.14 -2.60; C -1.81 0.67 -0.81; H -2.74 0.42 -0.29; C -1.03 1.77 -0.33; H -1.40 2.39 0.49; C 0.30 1.87 -0.86; H 0.47 1.79 -1.94; H 0.98 2.57 -0.37; C -1.06 -2.00 1.05; H -1.89 -2.01 0.35; C -0.07 -3.06 1.16; H 0.08 -3.86 0.43; C 0.67 -2.85 2.30; H 1.49 -3.47 2.66; C 0.21 -1.61 2.94; H 0.31 -1.43 4.02; C -0.95 -1.19 2.18; H -1.62 -0.38 2.46; N 1.55 0.01 1.31; H 2.22 0.77 1.40; H 1.06 -0.74 2.35; N 1.94 -0.89 0.28; H 2.76 -0.61 -0.24; H 2.00 -1.84 0.64"}], "lowest_complexes_found": [{"what": "the products' complex", "enthalpy_over_the_free_reactants_at_298_K_kJ_mol": {"ωB97M-V": 95.2, "PW6B95-D3(BJ)": 99.8, "PBE0-D3(BJ)": 87.0, "r²SCAN-D4": 62.2, "range": "37.6 kJ/mol, 44% of their mean size", "signs": "agree"}, "entropy_at_298_K_J_mol_K": -180.7, "parting": ["Rh–C 2.24 Å, order 0.46; summed over that group's 5 donor atoms, 0.97", "H–N 2.53 Å, order 0.00"], "forming": ["Rh–N 2.02 Å, order 0.73; summed over that group's 2 donor atoms, 1.12", "H–C 1.10 Å, order 0.91"], "charge_on_the_first_reactants_atoms_e": 0.01}]}], "rates": {"°C": [100, 200, 300, 400], "log10_rate_constant_cm3_per_molecule_and_s": {"ωB97M-V": [-35.8, -31.4, -28.5, -26.4], "PW6B95-D3(BJ)": [-36.0, -31.6, -28.6, -26.6], "PBE0-D3(BJ)": [-33.4, -29.5, -26.9, -25.1], "r²SCAN-D4": [-30.7, -27.4, -25.2, -23.6], "range": [5.3, 4.2, 3.4, 3.0]}, "ωB97M-V_log10_chance_per_collision": [-26.4, -22.1, -19.2, -17.2], "ωB97M-V_limited_at_300_°C_by": "a saddle", "ωB97M-V_tunnelling_factor_at_the_highest_saddle": [1.1, 1.1, 1.0, 0.99]}, "run_times": ["search over shapes, conformers and spins, with the learned potential OrbMol-v2, 4 runs (6 to 21 atoms): 16 to 123 s each on 4 vCPUs (AMD EPYC).", "ωB97X-D3(BJ) relaxations and vibrations, and single points in four functionals, in PySCF, 2 runs (16 to 21 atoms): 826 to 1,569 s each on 8 vCPUs (AMD EPYC).", "ωB97X-D3(BJ) relaxations and vibrations, and single points in four functionals, in PySCF, 2 runs (6 to 11 atoms): 35 to 154 s each on 4 vCPUs (AMD EPYC).", "search for a reaction's path, with the learned potential OrbMol-v2, 2 runs (27 atoms): 1,947 to 2,149 s each on 16 vCPUs (AMD EPYC).", "ωB97X-D3(BJ) saddle search and vibrations, and single points in four functionals, in PySCF (27 atoms): 1,764 s on 16 vCPUs (AMD EPYC).", "ωB97X-D3(BJ) relaxation of a complex, its vibrations, and single points in four functionals, in PySCF (27 atoms): 3,010 s on 16 vCPUs (AMD EPYC).", "CCSD(T) in a triple-zeta basis, and MP2 in that and a quadruple-zeta one, in PySCF (21 atoms): 12,589 s on 32 vCPUs (AMD EPYC).", "CCSD(T) in a triple-zeta basis, and MP2 in that and a quadruple-zeta one, in PySCF (6 atoms): 22 s on 4 vCPUs (AMD EPYC).", "CCSD(T) in a triple-zeta basis, and MP2 in that and a quadruple-zeta one, in PySCF (16 atoms): 2,825 s on 16 vCPUs (AMD EPYC).", "CCSD(T) in a triple-zeta basis, and MP2 in that and a quadruple-zeta one, in PySCF (11 atoms): 295 s on 8 vCPUs (AMD EPYC)."]}